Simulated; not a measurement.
{"material": "amorphous Ga₁₃Ge₁₁Te₇₆", "family": "chalcogenide glasses", "design": {"Ge": 11, "As": 0, "Sb": 0, "Si": 0, "Ga": 13, "chalcogens": {"Te": 100}}, "nominal_atomic_percent": {"Ga": 13, "Ge": 11, "Te": 76.0}, "method": "One small cell of this glass, which a learned potential quenched from the melt. r²SCAN-D3 in the DFT code relaxed the atoms without spin, in a cell whose volume the potential had set, and HSE06 was run on the result. A gap lies between a cell's highest filled and lowest empty levels at Γ. The gap without tail states leaves about four orbitals per hundred atoms out of each band. The formation energy is from the elements' crystals, with no correction. The quench is many orders of magnitude faster than any real melt's, and the glass has no hydrogen or pores, so a deposited film may be denser or lighter. This composition may crystallise or unmix when it is really melted. In tests r²SCAN-D3 lowered the potential's resting cells by 20 to 75 meV/atom, so the potential's structures are approximate.", "check_against_measurements": "None of these values has been checked against measurements.", "atoms_in_the_cell": {"Ga": 10, "Ge": 9, "Te": 60}, "shows_crystalline_order": false, "formation_energy_ev_per_atom": -0.041, "r2scan_gap_ev": 0.136, "r2scan_gap_without_tail_states_ev": 0.936, "hse06_gap_ev": 0.244, "hse06_gap_without_tail_states_ev": 1.263, "relaxation": {"converged": true, "steps": 14, "energy_change_ev": -2.828, "largest_force_left_ev_per_angstrom": 0.047}, "structure_from_the_learned_potential": {"cubic_cell_side_angstrom": 14.051, "positions_angstrom": {"Ga": [[2.661, 8.303, 13.498], [2.328, 0.864, 4.485], [6.846, 3.186, 8.473], [11.071, 9.48, 1.747], [0.924, 7.112, 5.243], [9.823, 9.928, 9.152], [3.293, 14.004, 1.394], [10.198, 13.137, 0.772], [2.233, 11.813, 12.532], [9.366, 8.848, 12.898]], "Ge": [[1.833, 10.965, 5.821], [0.643, 13.846, 8.121], [7.461, 6.956, 8.534], [9.497, 6.368, 9.941], [6.312, 13.452, 12.975], [4.508, 5.502, 10.785], [0.15, 3.336, 6.526], [7.342, 3.953, 1.97], [1.952, 6.954, 8.454]], "Te": [[11.609, 12.341, 12.77], [10.334, 11.134, 5.04], [11.515, 8.014, 9.587], [8.381, 8.989, 7.146], [8.376, 2.624, 14.013], [13.507, 11.631, 9.041], [12.646, 6.193, 13.397], [2.809, 4.475, 9.099], [6.496, 5.21, 6.866], [0.493, 13.267, 5.415], [5.654, 2.567, 3.416], [1.544, 1.869, 2.134], [4.833, 11.416, 11.947], [11.739, 11.88, 2.626], [12.597, 2.436, 13.431], [10.677, 1.724, 1.333], [4.527, 13.521, 3.789], [11.326, 0.807, 5.147], [7.633, 12.66, 1.039], [1.345, 8.526, 1.735], [4.638, 1.253, 13.644], [10.518, 3.947, 10.07], [3.417, 4.071, 2.579], [6.274, 9.289, 4.043], [0.513, 5.728, 11.416], [8.578, 1.097, 4.549], [10.905, 12.287, 8.523], [3.336, 7.221, 6.12], [2.895, 5.658, 13.002], [13.681, 5.853, 7.206], [7.901, 12.392, 4.772], [5.631, 1.005, 7.512], [8.308, 10.483, 11.192], [6.825, 12.987, 8.943], [1.765, 11.931, 1.017], [13.816, 9.46, 5.33], [2.687, 2.835, 6.13], [11.559, 7.639, 3.54], [8.518, 9.334, 1.274], [5.393, 10.758, 7.508], [8.611, 6.438, 12.384], [6.296, 3.616, 11.015], [12.057, 9.033, 13.314], [12.686, 3.104, 4.395], [1.329, 0.061, 11.679], [6.333, 6.142, 0.928], [2.752, 10.73, 8.278], [5.096, 9.292, 13.801], [0.761, 6.027, 2.821], [5.071, 6.84, 3.323], [9.395, 2.618, 7.979], [11.557, 0.78, 11.497], [10.603, 5.638, 1.894], [3.717, 10.69, 3.926], [7.924, 0.415, 11.176], [8.993, 4.542, 3.885], [1.336, 9.552, 11.621], [2.901, 0.319, 9.456], [13.242, 1.937, 8.51], [5.424, 7.797, 9.98]]}}, "structure_relaxed_by_dft": {"cubic_cell_side_angstrom": 14.051, "positions_angstrom": {"Ga": [[2.747, 8.358, 13.531], [2.247, 1.01, 4.432], [6.998, 3.128, 8.593], [10.964, 9.218, 1.763], [0.993, 7.002, 5.188], [9.774, 9.946, 9.242], [3.122, 0.239, 1.351], [10.081, 13.059, 0.858], [2.152, 11.803, 12.616], [9.245, 8.72, 12.963]], "Ge": [[1.851, 10.815, 5.385], [0.532, 13.644, 8.015], [7.543, 6.953, 8.567], [9.591, 6.382, 9.929], [6.276, 13.555, 13.16], [4.653, 5.472, 10.738], [0.15, 3.296, 6.646], [7.028, 3.754, 1.651], [2.083, 6.908, 8.494]], "Te": [[11.524, 12.6, 12.764], [10.757, 11.782, 5.354], [11.532, 8.066, 9.501], [8.44, 8.949, 7.09], [8.563, 2.551, 13.917], [13.373, 11.448, 8.813], [12.551, 6.153, 13.208], [2.78, 4.421, 9.308], [6.628, 5.142, 6.979], [0.553, 13.164, 5.312], [5.787, 2.475, 3.699], [1.35, 2.017, 2.189], [4.81, 11.486, 12.164], [11.659, 11.682, 2.502], [12.603, 2.422, 13.741], [10.566, 1.656, 1.638], [4.542, 13.823, 3.669], [11.644, 0.922, 4.802], [7.499, 12.802, 1.289], [1.173, 8.527, 1.622], [4.519, 1.376, 13.588], [10.914, 4.109, 9.772], [3.131, 4.571, 2.654], [5.637, 9.468, 4.793], [0.63, 5.606, 11.523], [8.804, 1.545, 4.457], [10.749, 12.338, 8.52], [3.41, 6.982, 6.057], [3.196, 5.737, 13.016], [13.824, 5.818, 7.316], [8.263, 12.813, 4.994], [5.795, 1.05, 7.442], [8.217, 10.353, 11.222], [7.07, 13.138, 8.98], [1.554, 12.168, 1.118], [13.795, 9.294, 5.288], [2.671, 2.725, 6.304], [11.658, 7.4, 3.523], [8.429, 9.002, 1.375], [5.707, 10.453, 7.363], [8.862, 6.221, 12.391], [6.322, 3.514, 11.115], [11.943, 8.972, 13.312], [12.591, 3.521, 4.613], [1.225, 13.986, 11.52], [6.211, 6.007, 0.441], [2.868, 10.561, 7.763], [5.033, 9.552, 0.122], [0.665, 5.977, 2.678], [4.975, 6.791, 2.813], [9.46, 2.253, 8.368], [11.333, 1.126, 11.716], [10.646, 5.385, 1.937], [3.589, 10.77, 3.296], [7.897, 0.408, 11.263], [8.503, 4.785, 3.594], [1.584, 9.523, 11.523], [2.838, 13.873, 9.318], [13.284, 1.799, 8.593], [5.555, 7.824, 10.102]]}}, "run_times": ["a learned potential's quench at 0.5 K/ps in LAMMPS, 4 melts to a run, 4 runs (400 atoms): 6,871 to 7,985 s each on 4 vCPUs (AMD EPYC).", "a learned potential's quench of 6 small cells in LAMMPS (79 atoms): 174 s on 4 vCPUs (AMD EPYC).", "r²SCAN-D3 relaxation, 6 runs (76 to 79 atoms): 223 to 558 s each on 16 vCPUs (AMD EPYC).", "r²SCAN-D3 single point, 6 runs (76 to 79 atoms): 10 to 18 s each on 16 vCPUs (AMD EPYC, Intel Xeon).", "HSE06 single point, 6 runs (76 to 79 atoms): 32 to 75 s each on 16 vCPUs (AMD EPYC, Intel Xeon)."]}